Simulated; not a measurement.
{"film": "amorphous In–Ga–Zn oxide (In:Ga:Zn = 5:1:6)", "defect": "one F in place of an O", "series": "F atoms in place of O in amorphous In–Ga–Zn oxide (In:Ga:Zn = 5:1:6), from site to site", "method": "Plane-wave PAW DFT in our DFT code, at the one k-point (¼, ¼, ¼) and at the film's own fixed lattice. r²SCAN found the structures, with the middle of a smooth cutoff at 330 eV in the searches and then at 540 eV. HSE06, DD-PBE0 and HISS are single points at those structures, at 510 eV. DD-PBE0 has 1/ε∞ = 0.256 of exact exchange, by the film's calculated ε∞, and HISS is a double range-separated hybrid. An even number of electrons was relaxed without spin, and then tested for a lower magnetic state in r²SCAN, but not in the hybrids. \"HSE06, relaxed\" is no single point, but has each structure converged again in HSE06. At each charge DFT relaxed starting structures about the site. Where a first round of those gave a form of the wanted sort, with an even number of electrons, a learned potential proposed more. The lowest form of that sort was taken, which needn't be the lowest in the cell. Where hops were searched, it then settled, step by step, into any lower minimum that it reaches with its charge kept, either over less than 0.2 eV or, if that minimum is no hop away, by a way no higher than its lowest hop. The film wasn't annealed about it. At +1 it's the ion F⁻ at the chosen O's site, or within 2.5 Å of it. At −1, r²SCAN searched for a form that traps two further electrons on metals, of which one lies within 4.2 Å of that site or of the ion. Where there is none, or the level (+1/−1) lies over the conduction edge, it's a shallow donor as far as this search shows, and any such trap is at most metastable. Its starts had the ion at or beside its site, so that form and level are for an ion that has had no time to diffuse away. Parting into a neutral vacancy and a distant ion is often lower, and is estimated apart, where both were calculated. That adds the vacancy's formation energy to that of the added ion that is its cell's lowest in r²SCAN, with no interaction or barrier. Charge 0 wasn't searched, since all three traps of one electron that we tested gave it to the band in a larger cell. A hop moves the defect by over 1.5 Å, or changes which anions are bonded to each other. It keeps its charge all the way, and in r²SCAN has a barrier back of at least 0.15 eV. Ways on which the charge leaves for a band weren't aimed at, and don't count. A move of under 2.5 Å counts only if the ion both loses a metal and gains one. Changing places with an O was hardly searched. A hop may only cross the void that it's in, and leaving that can take several times as much, so the lowest doesn't show how mobile it is. Its hops were aimed at places between the film's atoms. Most leave its own site vacant, though an O may move in. Those by way of a second vacancy, which may be far lower, weren't searched. A hop's barrier is r²SCAN's highest saddle over the start, with no zero-point energy or correction for images. Where it has several, those within 0.1 eV of that one were tested too, and some lower ones, as where its prefactor is large. Its rate adds the waiting time over any of them that lengthens the wait by a quarter or more in some method. An untested one may still be the slowest. A rate is along that one way, and counts no time in any minimum but the start. A hop's end may fall further. A single hop may be undone, so these aren't the activation energies of diffusion. Climbing-image nudged elastic bands (NEBs) ran towards the likeliest neighbouring minima. A saddle was sought at each hump, and any that converged was relaxed down both sides, until saddles, or NEBs with no hump, joined the two ends, or a few rounds had run. The lowest hops found are given, with each sort of end in turn. Rates are from harmonic transition-state theory with quantum modes and no thermal expansion, times Skodje and Truhlar's tunnelling factor for a parabolic barrier. A prefactor is one saddle's rate divided by exp(−barrier/kT), so it includes the zero-point energy, which the barrier leaves out. Every method's rate has r²SCAN's prefactor, in which any other mode within 15 cm⁻¹ of zero counts as 15. The modes are the whole cell's, at the lower cutoff. Structures and charges are r²SCAN's. A way that was still unjoined after a few rounds of NEBs was dropped, unless those put it under every joined hop, in which case more were run. In, Ga and Zn count as bonded to O, F or N within 2.65, 2.35 and 2.5 Å, and to Cl within 0.35 more. Two anions are bonded within 2.1 Å, or 2.3 with Cl. A metal's count of O leaves out an added O₂. Its bond to O is broken or made if it passes that length by 0.15 Å on both sides.", "film's_making": "The film is modelled by 7 cubic, periodic and stoichiometric cells of 162 atoms, with no surface and no hydrogen of their own. A learned potential cooled each from a melt, at 10 K/ps from 1,900 to 700 K, at no pressure. 1 more of this film's cells was dropped for beginning to crystallise. r²SCAN relaxed the cells to zero pressure, though a cube keeps a shear stress of about 1 GPa, and aged them: it put a vacancy (neutral, and +2) or a proton at each O, or a hydride beside each metal atom, relaxed, undid that and relaxed again, and kept any form that was over 0.04 eV lower with no O–O or metal–metal bond. A wider search can still find lower ones. A sputtered or ALD film isn't made so, and its structure may differ.", "known_errors": "At 14 sites of seven such defects in two compositions, r²SCAN's search was repeated with about twice the starts and paths. Two, of F and Cl in an O's place, found lower starts and hadn't ended. Of the others' 14 lowest barriers, eight stayed within 0.05 eV, and six fell, by 3 to 23%, so a lower hop is often missed. Converged again in cells four times as large, in r²SCAN at the lower cutoff, 13 barriers moved by 0.06 eV (root mean square; 4% of their mean), and one of them by about 20%. Another, which moves 26 atoms, didn't converge there. At the same structures, 94 r²SCAN barriers, none of them O₂'s, differed in VASP by 0.05 eV (root mean square; 4% of their mean), and the oxide ion's by 9%. Against the RPA at the same structures, 131 barriers of F, Cl, N₂ and the oxide ion differed by 8% in r²SCAN, 4% in HSE06, 5% in DD-PBE0 and 14% in HISS (root mean squares, over their mean of 1.3 eV). These defects' prefactors weren't tested, and nor was the harmonic approximation.", "lab_check": "We know of no measured barrier or rate that is surely this defect's, so these values are unchecked.", "cell": {"atoms": "In30 Ga6 Zn36 O90", "side_Å": 12.78, "film's_density_g/cm³": 6.14}, "site": "cell 3, site 73 (GaZn3), an O that was chosen at random, apart from its cell's others", "charges": [{"charge": "+1", "start": {"it_is": "a fluoride ion", "its_anions": [{"atom": "F", "its_metals_(and_how_many_O_each_has)": "Zn at 2.07 Å (3 O), In at 2.28 Å (5 O), In at 2.32 Å (5 O)", "Bader_charge_e": -0.8}]}, "search": "54 relaxations at neighbouring places, 24 NEBs and 27 saddles, some of which may be the same", "hops": [{"hop": "F shifts within its site", "its_move_Å": 2.0, "its_metals": {"kept": "Zn", "lost": "In2", "gained": "Ga"}, "from_its_site_at_the_start_and_the_end_Å": [2.2, 1.0], "an_O_ends_within_1_Å_of_where_it_was": false, "saddles_on_the_way": 2, "at_the_highest": "a rearrangement on the way", "film's_change": {"furthest_move": "F by 2.00 Å", "move_over_0.5_Å": "1 F, 1 Ga and 1 O", "bonds_broken": "1 Ga–O", "bonds_made": "1 In–O"}, "saddle": {"its_unstable_mode_moves_most": "Ga", "its_anions": [{"atom": "F", "its_metals_(and_how_many_O_each_has)": "Zn at 1.97 Å (3 O), Zn at 2.12 Å (3 O), Ga at 2.28 Å (4 O)", "Bader_charge_e": -0.8}], "atoms_within_3.5_Å_of_the_moving_F_xyz": "F 0.00 0.00 0.00; Zn -0.07 1.97 0.03; Zn -0.96 -1.80 0.57; Ga 1.98 -1.11 -0.27; O 0.67 -2.42 -0.21; O 2.44 -0.33 1.32; O -1.37 2.13 1.43; O -0.64 -0.58 -2.84; O 1.75 2.48 0.13; O -2.54 -1.71 -0.55; O -0.66 2.80 -1.77; Zn -1.76 0.85 2.83", "imaginary_wavenumber_cm⁻¹": 95}, "end": {"it_is": "a fluoride ion", "its_anions": [{"atom": "F", "its_metals_(and_how_many_O_each_has)": "Ga at 1.87 Å (3 O), Zn at 1.99 Å (3 O)", "Bader_charge_e": -0.79}]}, "end_over_the_start_eV": {"r²SCAN": 0.11, "HSE06": 0.04, "DD-PBE0": 0.04, "HISS": 0.03, "HSE06, relaxed": 0.04}, "barrier_eV": {"r²SCAN": 0.32, "HSE06": 0.27, "DD-PBE0": 0.27, "HISS": 0.28, "HSE06, relaxed": 0.28}, "barrier's_range_across_methods": {"eV": 0.06, "percent_of_their_mean": 20}, "zero-point_change_eV": 0.01, "rates": {"100 °C": {"prefactor_THz": 0.38, "log10_of_the_rate_per_second": {"r²SCAN": 7.2, "HSE06": 8.0, "DD-PBE0": 7.9, "HISS": 7.8, "HSE06, relaxed": 7.8}, "range_in_decades": 0.8}, "250 °C": {"prefactor_THz": 0.39, "log10_of_the_rate_per_second": {"r²SCAN": 8.5, "HSE06": 9.0, "DD-PBE0": 9.0, "HISS": 8.9, "HSE06, relaxed": 8.9}, "range_in_decades": 0.5}, "400 °C": {"prefactor_THz": 0.4, "log10_of_the_rate_per_second": {"r²SCAN": 9.2, "HSE06": 9.6, "DD-PBE0": 9.6, "HISS": 9.5, "HSE06, relaxed": 9.5}, "range_in_decades": 0.4}}}], "barriers_of_the_other_hops_that_were_found,_in_r²SCAN_at_the_lower_cutoff_eV": [0.97, 1.65, 1.74], "notes": ["It also shifts to and from a neighbouring place, over less than 0.2 eV and with too low a barrier back to count as a hop.", "While its hops were searched, it settled 0.14 eV under the first search's lowest form, in r²SCAN, and they start from there."]}], "note_on_the_runs": "A run of rough relaxations has up to four, with the time of all and the steps of the longest.", "run_times": ["rough r²SCAN relaxations of a search, in our DFT code, 15 runs (162 atoms): 307 to 1,152 s each on 4 vCPUs (AMD EPYC, Intel Xeon).", "rough r²SCAN bands, with their saddles and descents, in our DFT code, 24 runs (162 atoms): 248 to 5,804 s each on 4 vCPUs (AMD EPYC, Intel Xeon).", "r²SCAN saddle search and single point, in our DFT code (162 atoms): 271 s on 8 vCPUs (Intel Xeon).", "single points in HSE06, DD-PBE0, HISS, with the search for lower states, in our DFT code, 2 runs (162 atoms): 42 s each on one H100.", "HSE06 saddle search and single point, in our DFT code (162 atoms): 38 s on one H100.", "r²SCAN relaxation and single point, in our DFT code (162 atoms): 392 s on 8 vCPUs (Intel Xeon).", "HSE06 relaxation and single point, in our DFT code (162 atoms): 32 s on one H100.", "the whole cell's rough r²SCAN force constants, by finite differences, in our DFT code, 2 runs (162 atoms): 210 to 211 s each on one H100."]}